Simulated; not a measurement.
{"material": "amorphous Al₆₈La₁₅Si₉Y₈ oxide", "family": "silicate, aluminate and oxynitride glasses", "design": {"Al": 68, "Mg": 0, "Sr": 0, "La": 15, "Y": 8, "Sc": 0, "Ta": 0, "Ti": 0, "nitrogen": 0}, "nominal_atomic_percent": {"Al": 26.72, "La": 5.89, "Si": 3.54, "Y": 3.14, "O": 60.71}, "method": "One small cell of this glass, which a learned potential quenched from the melt. r²SCAN in the DFT code relaxed the atoms without spin, in a cell whose volume the potential had set, and HSE06 was run on the result. A gap lies between a cell's highest filled and lowest empty levels at Γ, so tail and defect states count. The formation energy is from the elements' crystals and O₂ and N₂ molecules, with no correction. The quench is many orders of magnitude faster than any real melt's, and the glass has no hydrogen or pores, so a deposited film may be denser or lighter. This composition may crystallise or unmix when it is really melted.", "check_against_measurements": "None of these values has been checked against measurements.", "atoms_in_the_cell": {"Al": 22, "La": 5, "O": 49, "Si": 2, "Y": 3}, "shows_crystalline_order": false, "formation_energy_ev_per_atom": -3.279, "r2scan_gap_ev": 4.413, "hse06_gap_ev": 5.469, "relaxation": {"converged": true, "steps": 6, "energy_change_ev": -0.09, "largest_force_left_ev_per_angstrom": 0.049}, "structure_from_the_learned_potential": {"cubic_cell_side_angstrom": 10.16, "positions_angstrom": {"Al": [[0.757, 10.159, 4.281], [5.195, 3.333, 5.778], [9.776, 0.183, 1.266], [0.7, 5.884, 2.401], [2.569, 0.201, 1.793], [3.388, 5.775, 6.52], [3.897, 8.561, 6.671], [3.928, 2.551, 0.779], [1.998, 3.896, 8.559], [7.823, 8.044, 0.373], [0.41, 1.678, 6.873], [4.234, 6.09, 9.143], [8.335, 4.773, 3.321], [7.095, 2.458, 0.939], [3.408, 1.567, 7.093], [9.923, 6.066, 9.242], [3.368, 6.105, 4.042], [3.417, 7.716, 1.831], [5.466, 4.075, 2.947], [5.515, 10.149, 0.739], [6.007, 3.454, 8.379], [6.36, 7.113, 3.28]], "La": [[1.44, 9.068, 9.068], [4.781, 0.584, 3.837], [0.368, 6.832, 5.682], [6.889, 6.581, 7.41], [0.273, 3.224, 0.732]], "O": [[9.486, 6.07, 3.508], [6.989, 7.676, 4.9], [2.123, 8.756, 1.092], [9.072, 2.558, 7.043], [2.204, 5.08, 5.312], [2.334, 10.092, 3.555], [7.481, 9.033, 7.125], [8.139, 3.49, 2.063], [0.873, 4.116, 2.704], [3.843, 4.519, 3.343], [1.173, 0.903, 0.842], [6.81, 3.676, 6.746], [6.987, 2.423, 9.33], [0.221, 5.916, 0.758], [7.161, 0.266, 4.791], [7.19, 7.76, 1.933], [0.271, 8.917, 5.342], [1.912, 2.478, 7.48], [0.045, 0.43, 8.03], [9.3, 9.06, 0.187], [6.667, 5.355, 3.289], [4.584, 7.195, 3.25], [4.378, 1.076, 10.108], [4.735, 2.629, 7.528], [2.139, 6.749, 2.908], [3.086, 7.332, 5.656], [8.225, 6.726, 9.354], [5.661, 5.086, 8.873], [2.647, 3.39, 10.092], [4.342, 9.413, 1.862], [3.762, 2.11, 5.406], [2.991, 5.248, 8.129], [0.703, 1.583, 5.134], [0.337, 4.396, 8.817], [8.738, 1.476, 0.64], [3.26, 1.902, 2.294], [5.469, 3.393, 1.295], [5.192, 9.313, 5.803], [6.489, 1.029, 1.92], [4.473, 7.319, 7.816], [8.789, 5.333, 6.66], [0.601, 7.148, 8.128], [3.098, 9.998, 7.317], [5.937, 2.841, 4.181], [8.568, 3.631, 4.692], [4.834, 5.08, 5.854], [9.684, 0.262, 3.003], [3.87, 6.757, 0.468], [6.674, 9.301, 9.877]], "Si": [[8.396, 3.805, 6.31], [6.83, 9.127, 5.657]], "Y": [[8.126, 0.47, 8.705], [2.212, 3.123, 4.077], [8.116, 1.693, 3.6]]}}, "structure_relaxed_by_dft": {"cubic_cell_side_angstrom": 10.16, "positions_angstrom": {"Al": [[0.766, 0.009, 4.317], [5.198, 3.351, 5.762], [9.77, 0.161, 1.28], [0.692, 5.854, 2.392], [2.541, 0.193, 1.809], [3.382, 5.764, 6.506], [3.903, 8.556, 6.686], [3.938, 2.548, 0.772], [2.015, 3.906, 8.556], [7.822, 8.027, 0.376], [0.414, 1.688, 6.887], [4.23, 6.102, 9.148], [8.329, 4.771, 3.304], [7.078, 2.454, 0.946], [3.421, 1.567, 7.079], [9.926, 6.076, 9.232], [3.356, 6.102, 4.022], [3.406, 7.717, 1.831], [5.458, 4.083, 2.923], [5.516, 10.14, 0.742], [6.012, 3.455, 8.378], [6.362, 7.111, 3.283]], "La": [[1.446, 9.065, 9.077], [4.771, 0.56, 3.834], [0.382, 6.864, 5.664], [6.873, 6.552, 7.393], [0.247, 3.205, 0.689]], "O": [[9.487, 6.053, 3.506], [6.995, 7.678, 4.898], [2.102, 8.75, 1.108], [9.084, 2.585, 7.038], [2.214, 5.076, 5.285], [2.337, 10.088, 3.577], [7.489, 9.002, 7.13], [8.133, 3.478, 2.066], [0.87, 4.077, 2.67], [3.837, 4.527, 3.312], [1.158, 0.899, 0.856], [6.818, 3.701, 6.737], [7.02, 2.443, 9.328], [0.181, 5.886, 0.757], [7.173, 0.271, 4.829], [7.194, 7.771, 1.945], [0.282, 8.962, 5.414], [1.93, 2.479, 7.485], [0.034, 0.476, 8.076], [9.302, 9.045, 0.18], [6.659, 5.355, 3.287], [4.579, 7.211, 3.269], [4.442, 1.105, 10.081], [4.751, 2.635, 7.515], [2.116, 6.746, 2.911], [3.06, 7.336, 5.693], [8.213, 6.722, 9.34], [5.648, 5.082, 8.868], [2.663, 3.395, 10.084], [4.326, 9.428, 1.851], [3.769, 2.122, 5.393], [2.99, 5.268, 8.12], [0.719, 1.598, 5.152], [0.353, 4.406, 8.802], [8.7, 1.433, 0.667], [3.263, 1.891, 2.282], [5.476, 3.393, 1.28], [5.196, 9.291, 5.8], [6.471, 1.025, 1.944], [4.499, 7.337, 7.839], [8.799, 5.346, 6.653], [0.606, 7.166, 8.137], [3.097, 10.003, 7.313], [5.917, 2.844, 4.157], [8.559, 3.627, 4.679], [4.839, 5.099, 5.85], [9.698, 0.264, 3.021], [3.894, 6.75, 0.486], [6.671, 9.284, 9.885]], "Si": [[8.403, 3.825, 6.293], [6.834, 9.112, 5.667]], "Y": [[8.125, 0.451, 8.729], [2.209, 3.124, 4.046], [8.105, 1.67, 3.584]]}}, "run_times": ["a learned potential's quench at 7 K/ps in LAMMPS, 4 melts to a run, 4 runs (397 to 402 atoms): 4,722 to 5,961 s each on 4 vCPUs (AMD EPYC).", "a learned potential's quench of 6 small cells in LAMMPS (79 atoms): 368 s on 4 vCPUs (AMD EPYC).", "r²SCAN relaxation, 6 runs (79 to 81 atoms): 29 to 108 s each on 16 vCPUs (AMD EPYC, Intel Xeon).", "r²SCAN single point, 6 runs (79 to 81 atoms): 6 to 14 s each on 16 vCPUs (AMD EPYC, Intel Xeon).", "HSE06 single point, 6 runs (79 to 81 atoms): 22 to 42 s each on 16 vCPUs (AMD EPYC, Intel Xeon)."]}